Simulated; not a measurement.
{"material": "Pnnm CuSe₂(101) on P-4m2 InGaSb₂(001) [zincblende (100)]", "family": "metals on semiconductors and insulators", "design": {"substrate": "InGaSb2", "film": "CuSe2", "fit": 1}, "method": "One abrupt interface between two stoichiometric slabs in vacuum, at 0 K, with the film strained to the substrate. Indices are on the axes of each space group's standard setting. Each crystal was relaxed beforehand in r²SCAN+rVV10 in VASP. The learned potential PET-MAD ranked its faces and endings, and with D3 chose the arrangement, and but for magnetic metals and some other magnets set the film's thinning and inner displacements and each slab's far face, which DFT holds as they are. r²SCAN+rVV10 in our DFT code (PAW, 480 eV, dipole correction) relaxed up to 6 Å on each side of the interface, and the same atoms of each slab alone, for up to three pairs of endings. The values are those of the pair with the highest work of separation less the cost of its two cuts, which is the potential's less what the bare slabs gain in DFT. Band edges are those of the unstrained bulk crystals in HSE06, plus any spin–orbit shift from r²SCAN in VASP, lined up by the atoms' potentials in each slab's middle, and followed to the interface along any field there.", "check_against_measurements": {"summary": "The barriers were compared with published measurements on 249 pairs, whatever face was measured and with a pair's two barriers related by its measured gap, and were 0.45 eV off for electrons and 0.53 for holes (root mean square), with the largest misses on wide gaps. Their differences between two substrates under one metal beat predicting none, though for electrons only narrowly without the gaps of over 5 eV, but those between two metals on one substrate didn't: they were 0.44 eV off against 0.38, though 70% of those measured at 0.2 eV or more had the right sign. The works were compared with those of 62 pairs, mostly from liquid drops on ceramics or glass and then raised by 28% (the median by which the solid metals' calculated surface energies exceed their liquids' measured surface tensions), and were 0.76 J/m² too high on average, most of all on nitrides, SiC and diamond, and their differences were worse than predicting none (1.04 against 0.54 J/m²). The dipole is unchecked. Where two metals' barriers were calculated to differ by 0.65 eV or more, the measured difference was typically a third of that, so a ranking of metals is the calculation's, and may not hold in real contacts. The 25 electron barriers that were calculated at 0.6 eV or less, with 1.5 eV or more for holes, were 0.5 eV too low on average. About a fifth of the library was added after this comparison: most of its magnets, ordered alloys and semimetals, every crystal of over 24 atoms, and those with Pr, Nd or a noble gas. Eleven electron barriers with those metals, seven of them Cr's, were then 0.77 eV off, or 0.43 without Cr on BN, which was 2.2 eV too low. Three more were stopped unfinished.", "properties": {"electron barrier": {"bar": "missed, with an error in a change of substrate of 0.63 eV, against a bar of 0.40 and 1.31 for predicting no change", "least_change_taken_as_resolved": "0.65 eV"}, "hole barrier": {"bar": "missed, with an error in a change of substrate of 0.80 eV, against a bar of 0.40 and 1.71 for predicting no change", "least_change_taken_as_resolved": "0.8 eV"}}, "failed": {"a barrier's change between two metals on one substrate": "an error of 0.44 eV, against a bar of 0.40 and 0.38 for predicting no change", "work of separation": "an error in a change of 1.04 J/m², against a bar of 0.45 and 0.54 for predicting no change"}}, "warnings": ["Under this face, InGaSb₂'s ordered cell has planes with unlike shares of In and Ga, where a random alloy's are alike. So its bare levels and the values belong to this ordering and ending, and needn't be the alloy's.", "InGaSb₂ is a small ordered cell, which stands for a crystal whose mixed atoms are usually disordered. Its gap and band edges may differ from a random one's by a few tenths of an eV.", "Nothing tests how far the two crystals would react in time, or whether this interface could be grown. Other faces, endings or oxygen contents can give very different values."], "caution": "Some of these results are doubtful; see the notes after them.", "substrate": {"formula": "InGaSb2", "space_group": "P-4m2", "lattice_lengths_A": [4.445, 4.445, 6.388], "face": "(001)", "cells_in_the_ending": 2, "outer_planes_before_relaxing": "In, Sb₂ at 1.7 Å", "on_the_relaxed_bare_face": "each element's outermost atom lies at a depth of 0.0 Å for In, 0.3 Å for Sb and 1.9 Å for Ga", "hse06_gap_eV": 0.11, "r2scan_rvv10_gap_without_spin_orbit_coupling_eV": 0.06, "spin_orbit_coupling_included": true, "bare_ionisation_energy_eV": 4.11, "bare_electron_affinity_eV": 4.0}, "film": {"formula": "CuSe2", "space_group": "Pnnm", "lattice_lengths_A": [5.006, 6.195, 3.737], "face": "(101)", "cells_in_the_ending": 1, "outer_planes_before_relaxing": "Se₂, Cu₂ at 0.6 Å, Se₂ at 1.1 Å, Se₂ at 3.0 Å", "on_the_relaxed_bare_face": "each element's outermost atom lies at a depth of 0.0 Å for Se and 0.7 Å for Cu", "note": "The lattice lengths are the unstrained crystal's, and the bare levels the strained film's.", "bare_work_function_eV": 5.25}, "fit": "1 cell of CuSe₂(101) on 2 of InGaSb₂(001), with [10-1] along [110], in 39.5 Å² and 56 atoms; the film is strained by +1.5% and +0.6% in the plane and −1.1% along its normal", "values": {"electron_barrier_eV": 0.37, "hole_barrier_eV": -0.26, "work_of_separation_J_per_m2": 0.73, "shortest_distance_across_A": 2.83, "interface_dipole_eV": 0.87}, "standard_errors": {"work_of_separation_J_per_m2": 0.04, "electron_barrier_eV": 0.26, "hole_barrier_eV": 0.26, "interface_dipole_eV": 0.29, "shortest_distance_across_A": 0.13}, "definitions": {"electron_barrier_eV": "The substrate's conduction edge less the Fermi level.", "hole_barrier_eV": "The Fermi level less the substrate's valence edge.", "work_of_separation_J_per_m2": "The energy to part the interface into two relaxed slabs, with the film still strained.", "shortest_distance_across_A": "The shortest distance between an atom of the substrate and one of the film.", "interface_dipole_eV": "How far joining raises the film's levels against the substrate's, from where a common vacuum level puts them.", "standard_errors": "Rough allowances for tied endings, a field in a slab, charge in r²SCAN's bands or a semimetal's gap on the k-mesh. They aren't statistical, and leave out the method's own error."}, "search": ["the learned potential PET-MAD, with D3's dispersion, relaxed 32 placings of 2 pairs of endings, and has a work of separation of 0.80 J/m² for this one", "InGaSb₂(001) is made neutral by a partly filled outer plane, and ends, before relaxing and in 2 cells of its face, in In, Sb₂ at 1.7 Å", "CuSe₂ ends, before relaxing and in one cell of its face, in Se₂, Cu₂ at 0.6 Å, Se₂ at 1.1 Å, Se₂ at 3.0 Å", "InGaSb₂'s indices are on its ordered cell's axes, and its (001) is the (100) face of its parent zincblende"], "other_endings": ["in the same DFT with InGaSb₂ ending in Ga, Sb₂ at 1.5 Å, which ranks 0.03 J/m² behind: electron barrier 0.35 eV, hole barrier −0.24 eV, dipole +0.64 eV and work of separation 0.65 J/m², with a bare ionisation energy of 4.37 eV for InGaSb₂ and Se–Ga nearest across (its joined cell's furthest atom, of Ga, moved 0.69 Å; less sure, for charge in r²SCAN's own bands, a negative barrier and a rearranged bare slab)", "another pair of endings ties with the first, in this ranking or in the potential's alone, so its values could have come first"], "bonding": "shortest distance across 2.83 Å (Cu–In, the film's atom first); contacts within 1.17 times their covalent radii and 0.7 Å of both atoms' shortest: Cu–In 2.5 per nm² at 2.83 Å, Se–In 5.1 per nm² at 2.84–2.93 Å, Cu–Sb 2.5 per nm² at 2.93 Å", "structure": {"cell_A": [[4.445, 4.445, 0.0], [-4.445, 4.445, 0.0], [0.0, 0.0, 48.0]], "symbols": "In Sb Sb Ga Ga Sb Sb In In Sb Sb Ga Ga Sb Sb In In Sb Sb Ga Ga Sb Sb In In Sb Sb Ga Ga Sb Sb In Se Se Cu Cu Se Se Se Se Cu Cu Se Se Se Se Cu Cu Se Se Se Se Cu Cu Se Se", "substrate_atoms": 32, "positions_from_the_learned_potential_A": [[-0.0, 0.01, 6.55], [-0.0, 6.23, 6.7], [-0.0, 2.68, 6.7], [2.22, 2.23, 8.24], [-2.23, 2.23, 8.25], [2.25, 4.45, 9.77], [-2.24, 4.45, 9.77], [0.0, 0.0, 11.47], [0.0, 4.44, 11.47], [0.0, 6.67, 13.18], [0.0, 2.22, 13.18], [2.22, 2.22, 14.66], [-2.22, 2.22, 14.66], [2.22, 4.44, 16.15], [-2.22, 4.44, 16.15], [0.0, 0.0, 17.86], [0.0, 4.44, 17.86], [0.0, 6.67, 19.57], [0.0, 2.22, 19.57], [2.22, 2.22, 21.05], [-2.22, 2.22, 21.05], [2.22, 4.44, 22.54], [-2.22, 4.44, 22.54], [0.0, 0.0, 24.25], [0.0, 4.44, 24.25], [-0.02, 6.64, 25.94], [0.01, 2.25, 25.94], [2.21, 2.22, 27.47], [-2.24, 2.29, 27.42], [2.65, 4.49, 28.86], [-2.59, 4.44, 28.99], [0.04, 4.33, 29.82], [-1.45, 2.26, 41.45], [-0.39, 5.64, 41.45], [-2.46, 4.44, 40.69], [1.8, 4.64, 40.69], [0.7, 2.3, 40.47], [-0.35, 7.79, 40.47], [1.43, 5.15, 38.34], [-1.95, 4.08, 38.34], [0.24, 7.41, 37.97], [0.32, 2.9, 37.97], [3.56, 5.17, 37.35], [-1.92, 6.2, 37.36], [-0.11, 3.55, 35.5], [0.9, 6.99, 35.48], [-1.29, 5.76, 34.94], [-1.3, 1.4, 34.89], [2.02, 3.58, 34.52], [-3.52, 4.61, 34.35], [-1.79, 1.99, 32.45], [-0.67, 5.36, 32.47], [-3.04, 4.15, 31.87], [1.61, 4.16, 32.19], [0.36, 2.06, 31.44], [-0.72, 7.46, 31.27]], "relaxed_positions_A": [[-0.0, 0.01, 6.55], [-0.0, 6.23, 6.7], [-0.0, 2.68, 6.7], [2.22, 2.23, 8.24], [-2.23, 2.23, 8.25], [2.25, 4.45, 9.77], [-2.24, 4.45, 9.77], [0.0, 0.0, 11.47], [0.0, 4.44, 11.47], [0.0, 6.67, 13.18], [0.0, 2.22, 13.18], [2.22, 2.22, 14.66], [-2.22, 2.22, 14.66], [2.22, 4.44, 16.15], [-2.22, 4.44, 16.15], [0.0, 0.0, 17.86], [0.0, 4.44, 17.86], [0.0, 6.67, 19.57], [0.0, 2.22, 19.57], [2.22, 2.22, 21.05], [-2.22, 2.22, 21.05], [2.22, 4.44, 22.54], [-2.22, 4.44, 22.54], [0.0, 0.0, 24.25], [0.0, 4.44, 24.25], [-0.05, 6.65, 25.94], [-0.0, 2.25, 25.94], [2.19, 2.25, 27.5], [-2.26, 2.28, 27.39], [2.62, 4.53, 28.86], [-2.59, 4.43, 28.98], [0.03, 4.36, 29.87], [-1.44, 2.26, 41.47], [-0.38, 5.64, 41.47], [-2.44, 4.44, 40.72], [1.81, 4.64, 40.72], [0.72, 2.3, 40.5], [-0.33, 7.8, 40.5], [1.45, 5.15, 38.37], [-1.93, 4.08, 38.37], [0.26, 7.42, 37.99], [0.34, 2.9, 37.99], [3.57, 5.17, 37.37], [-1.91, 6.21, 37.38], [-0.09, 3.53, 35.55], [0.89, 7.0, 35.5], [-1.3, 5.76, 34.97], [-1.29, 1.39, 34.91], [2.03, 3.59, 34.54], [-3.49, 4.61, 34.37], [-1.77, 1.96, 32.48], [-0.64, 5.34, 32.55], [-3.0, 4.14, 31.87], [1.64, 4.09, 32.18], [0.38, 2.04, 31.45], [-0.68, 7.41, 31.3]], "largest_force_eV_per_A": 0.013}, "notes_on_the_results": {"known_limit": "Against measurements of liquid metals on crystals with a gap, this method's works of separation did worse than predicting no change. They are those of ideal, clean faces, and can be many times the measured ones, above all on diamond, SiC and nitrides. ", "warnings": ["InGaSb₂'s bare levels, and so the dipole, are those of its partly filled plane, and may be far from a real surface's. So may the line-up, where the crystals hardly bond.", "r²SCAN inverts InGaSb₂'s bands, at least with spin–orbit coupling, so its shifts are those of its p and s levels at Γ, which were told apart once beforehand. Its edges are less sure for that.", "The Fermi level has reached r²SCAN's own valence band, whose carriers hold it back, so the barriers are less sure. The edges are read just behind the relaxed atoms.", "A negative barrier's size isn't reliable, since the edges were corrected after the charge had settled, and the k-mesh misses the band's extremum. It means that there is little or no barrier, and that the other is about the gap.", "Alone, the slab of InGaSb₂ has rearranged, moving an atom of In by 1.3 Å, much as in the joined cell. Its bare levels are that slab's, and the work is measured against it."]}, "run_times": ["structure search with the learned potential PET-MAD and D3 (56 atoms): 178 s on 16 vCPUs (Intel Xeon).", "r²SCAN+rVV10 potentials and edges of a bulk crystal in our DFT code (4 atoms): 4 s on 16 vCPUs (AMD EPYC).", "HSE06 band edges of a bulk crystal in our DFT code (4 atoms): 6 s on 16 vCPUs (AMD EPYC).", "r²SCAN+rVV10 relaxation of a slab in our DFT code, 5 runs (24 to 56 atoms): 82 to 545 s each on 16 vCPUs (Intel Xeon).", "r²SCAN+rVV10 single point of a slab in our DFT code, 5 runs (24 to 56 atoms): 58 to 366 s each on 16 vCPUs (Intel Xeon)."]}